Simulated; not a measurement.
{"material": "P6₃mc MoN(11-20) on R-3m RbTmO₂(0001)", "family": "metals on semiconductors and insulators", "design": {"substrate": "RbTmO2", "film": "MoN", "fit": 1}, "method": "One abrupt interface between two stoichiometric slabs in vacuum, at 0 K, with the film strained to the substrate. Indices are on the axes of each space group's standard setting. Each crystal was relaxed beforehand in r²SCAN+rVV10 in VASP. The learned potential PET-MAD ranked its faces and endings, and with D3 chose the arrangement, and but for magnetic metals and some other magnets set the film's thinning and inner displacements and each slab's far face, which DFT holds as they are. r²SCAN+rVV10 in our DFT code (PAW, 480 eV, dipole correction) relaxed up to 6 Å on each side of the interface, and the same atoms of each slab alone, for up to three pairs of endings. The values are those of the pair with the highest work of separation less the cost of its two cuts, which is the potential's less what the bare slabs gain in DFT. Band edges are those of the unstrained bulk crystals in HSE06, plus any spin–orbit shift from r²SCAN in VASP, lined up by the atoms' potentials in each slab's middle, and followed to the interface along any field there.", "check_against_measurements": {"summary": "The barriers were compared with published measurements on 249 pairs, whatever face was measured and with a pair's two barriers related by its measured gap, and were 0.45 eV off for electrons and 0.53 for holes (root mean square), with the largest misses on wide gaps. Their differences between two substrates under one metal beat predicting none, though for electrons only narrowly without the gaps of over 5 eV, but those between two metals on one substrate didn't: they were 0.44 eV off against 0.38, though 70% of those measured at 0.2 eV or more had the right sign. The works were compared with those of 62 pairs, mostly from liquid drops on ceramics or glass and then raised by 28% (the median by which the solid metals' calculated surface energies exceed their liquids' measured surface tensions), and were 0.76 J/m² too high on average, most of all on nitrides, SiC and diamond, and their differences were worse than predicting none (1.04 against 0.54 J/m²). The dipole is unchecked. Where two metals' barriers were calculated to differ by 0.65 eV or more, the measured difference was typically a third of that, so a ranking of metals is the calculation's, and may not hold in real contacts. The 25 electron barriers that were calculated at 0.6 eV or less, with 1.5 eV or more for holes, were 0.5 eV too low on average. About a fifth of the library was added after this comparison: most of its magnets, ordered alloys and semimetals, every crystal of over 24 atoms, and those with Pr, Nd or a noble gas. Eleven electron barriers with those metals, seven of them Cr's, were then 0.77 eV off, or 0.43 without Cr on BN, which was 2.2 eV too low. Three more were stopped unfinished.", "properties": {"electron barrier": {"bar": "missed, with an error in a change of substrate of 0.63 eV, against a bar of 0.40 and 1.31 for predicting no change", "least_change_taken_as_resolved": "0.65 eV"}, "hole barrier": {"bar": "missed, with an error in a change of substrate of 0.80 eV, against a bar of 0.40 and 1.71 for predicting no change", "least_change_taken_as_resolved": "0.8 eV"}}, "failed": {"a barrier's change between two metals on one substrate": "an error of 0.44 eV, against a bar of 0.40 and 0.38 for predicting no change", "work of separation": "an error in a change of 1.04 J/m², against a bar of 0.45 and 0.54 for predicting no change"}}, "known_limit": "Against measurements of liquid metals on crystals with a gap, this method's works of separation did worse than predicting no change. They are those of ideal, clean faces, and can be many times the measured ones, above all on diamond, SiC and nitrides. Where our DFT code holds a lanthanide's 4f shell in the core, it uses pslibrary's PAW files with an added f projector. That projector was set by agreement with VASP, so a repeat in VASP isn't wholly independent.", "warnings": ["The 4f electrons of Tm are held in the core, as for a trivalent atom, by pslibrary's PAW files with an added f projector that was set by agreement with VASP.", "Nothing tests how far the two crystals would react in time, or whether this interface could be grown. Other faces, endings or oxygen contents can give very different values."], "caution": "Some of these results are doubtful; see the notes after them.", "substrate": {"formula": "RbTmO2", "space_group": "R-3m", "lattice_lengths_A": [3.403, 3.403, 19.381], "face": "(0001)", "cells_in_the_ending": 2, "outer_planes_before_relaxing": "Rb, O₂ at 2.1 Å", "on_the_relaxed_bare_face": "each element's outermost atom lies at a depth of 0.0 Å for Rb, 1.8 Å for O and 2.9 Å for Tm", "hse06_gap_eV": 5.12, "r2scan_rvv10_gap_without_spin_orbit_coupling_eV": 4.12, "spin_orbit_coupling_included": true, "bare_ionisation_energy_eV": 2.18, "bare_electron_affinity_eV": -2.93}, "film": {"formula": "MoN", "space_group": "P6_3mc", "lattice_lengths_A": [5.733, 5.733, 5.637], "face": "(11-20)", "cells_in_the_ending": 1, "outer_planes_before_relaxing": "Mo₂N₂, Mo₄N₄ at 1.5 Å, Mo₄N₄ at 3.0 Å (the cut goes through a plane of Mo₄N₄, and leaves it partly filled, with Mo₂N₂)", "on_the_relaxed_bare_face": "each element's outermost atom lies at a depth of 0.0 Å for N and 0.2 Å for Mo", "note": "The lattice lengths are the unstrained crystal's, and the bare levels the strained film's.", "bare_work_function_eV": 4.71}, "fit": "1 cell of MoN(11-20) on 6 of RbTmO₂(0001), with [0001] along [1-100], in 60.2 Å² and 152 atoms; the film is strained by +4.6% and +2.8% in the plane and −2.7% along its normal", "values": {"electron_barrier_eV": 4.36, "hole_barrier_eV": 0.76, "work_of_separation_J_per_m2": 0.43, "shortest_distance_across_A": 3.23, "interface_dipole_eV": 3.28}, "standard_errors": {}, "definitions": {"electron_barrier_eV": "The substrate's conduction edge less the Fermi level.", "hole_barrier_eV": "The Fermi level less the substrate's valence edge.", "work_of_separation_J_per_m2": "The energy to part the interface into two relaxed slabs, with the film still strained.", "shortest_distance_across_A": "The shortest distance between an atom of the substrate and one of the film.", "interface_dipole_eV": "How far joining raises the film's levels against the substrate's, from where a common vacuum level puts them."}, "search": ["the learned potential PET-MAD, with D3's dispersion, relaxed 48 placings of 3 pairs of endings, and has a work of separation of 0.38 J/m² for this one", "RbTmO₂(0001) is made neutral by a partly filled outer plane, and ends, before relaxing and in 2 cells of its face, in Rb, O₂ at 2.1 Å", "MoN ends, before relaxing and in one cell of its face, in Mo₂N₂, Mo₄N₄ at 1.5 Å, Mo₄N₄ at 3.0 Å (the cut goes through a plane of Mo₄N₄, and leaves it partly filled, with Mo₂N₂)", "the potential has no spin, and was given Y in place of Tm"], "other_endings": ["in the same DFT with MoN ending in Mo₄N₄, Mo₄N₄ at 1.4 Å, Mo₄N₄ at 2.9 Å, which ranks 0.17 J/m² behind: electron barrier 4.37 eV, hole barrier 0.75 eV, dipole +2.63 eV and work of separation 0.40 J/m², with a bare work function of 4.07 eV for MoN and N–Rb nearest across (its joined cell's furthest atom, of Mo, moved 0.32 Å; less sure, for states deep in a bare slab's gap)", "in the same DFT with MoN ending in Mo₄N₄, Mo₄N₄ at 1.5 Å, Mo₄N₄ at 3.0 Å, which ranks 0.17 J/m² behind: electron barrier 4.37 eV, hole barrier 0.74 eV, dipole +2.63 eV and work of separation 0.40 J/m², with a bare work function of 4.07 eV for MoN and N–Rb nearest across (its joined cell's furthest atom, of Mo, moved 0.34 Å; less sure, for states deep in a bare slab's gap)"], "bonding": "shortest distance across 3.23 Å (N–Rb, the film's atom first); contacts within 1.17 times their covalent radii and 0.7 Å of both atoms' shortest: N–Rb 5.0 per nm² at 3.23–3.38 Å, Mo–Rb 3.3 per nm² at 3.61–3.63 Å", "structure": {"cell_A": [[-5.105, -2.947, 0.0], [5.105, -8.842, 0.0], [0.0, 0.0, 50.4]], "symbols": "Rb O O Tm Tm O O Rb Rb O O Tm Tm O O Rb Rb O O Tm Tm O O Rb Rb O O Tm Tm O O Rb Rb O O Tm Tm O O Rb Rb O O Tm Tm O O Rb Rb O O Tm Tm O O Rb Rb O O Tm Tm O O Rb Rb O O Tm Tm O O Rb Mo N N Mo Mo Mo Mo Mo N N N N Mo Mo N N N N Mo Mo Mo Mo Mo Mo N N N N Mo Mo N N N N Mo Mo Mo Mo Mo Mo N N N N Mo Mo N N N N Mo Mo Mo Mo Mo Mo N N N N Mo Mo N N N N Mo Mo Mo Mo Mo Mo N N N N Mo N N Mo", "substrate_atoms": 72, "positions_from_the_learned_potential_A": [[-0.13, -5.97, 7.42], [-1.66, -6.85, 9.37], [-0.06, -3.96, 9.27], [1.71, -4.91, 10.38], [-1.71, -4.92, 10.53], [0.02, -5.88, 11.67], [1.66, -2.97, 11.62], [0.0, -3.93, 13.72], [-1.7, -6.88, 13.72], [-1.7, -4.91, 15.83], [1.7, -4.91, 15.83], [-3.4, -5.89, 16.95], [0.0, -5.89, 16.95], [0.0, -3.93, 18.08], [-1.7, -6.88, 18.08], [1.7, -4.91, 20.18], [-1.7, -4.91, 20.18], [-0.02, -5.9, 22.18], [-3.37, -5.87, 22.23], [-1.71, -6.88, 23.5], [0.01, -3.92, 23.36], [1.67, -4.93, 24.47], [-1.65, -4.88, 24.57], [0.19, -5.8, 26.48], [-1.83, -3.02, 7.42], [-3.36, -3.9, 9.37], [3.34, -9.86, 9.27], [0.0, -1.96, 10.38], [1.69, -10.81, 10.53], [-1.68, -2.93, 11.67], [5.07, -8.86, 11.62], [-1.7, -0.98, 13.72], [-3.4, -3.93, 13.72], [-3.4, -1.96, 15.83], [-0.0, -1.96, 15.83], [-5.1, -2.95, 16.95], [-1.7, -2.95, 16.95], [-1.7, -0.98, 18.08], [-3.4, -3.93, 18.08], [0.0, -1.96, 20.18], [-3.4, -1.96, 20.18], [-1.73, -2.95, 22.18], [0.03, -11.77, 22.23], [-3.42, -3.94, 23.49], [3.41, -9.82, 23.37], [-0.05, -1.99, 24.5], [1.75, -10.77, 24.58], [-1.74, -2.94, 26.48], [1.58, -8.92, 7.42], [0.04, -9.8, 9.37], [1.64, -6.91, 9.27], [3.41, -7.85, 10.38], [-0.01, -7.86, 10.53], [1.72, -8.83, 11.67], [3.37, -5.91, 11.62], [1.7, -6.88, 13.72], [0.0, -9.82, 13.72], [-0.0, -7.86, 15.83], [3.4, -7.86, 15.83], [-1.7, -8.84, 16.95], [1.7, -8.84, 16.95], [1.7, -6.88, 18.08], [0.0, -9.82, 18.08], [3.4, -7.86, 20.18], [0.0, -7.86, 20.18], [1.68, -8.85, 22.18], [-1.67, -8.82, 22.23], [-0.01, -9.83, 23.51], [1.71, -6.87, 23.36], [3.36, -7.88, 24.5], [0.07, -7.82, 24.59], [1.86, -8.76, 26.55], [-0.84, -4.29, 42.87], [1.31, -4.99, 42.98], [-2.77, -3.8, 42.98], [-3.24, -6.03, 42.86], [-1.97, -2.33, 41.58], [-4.35, -3.55, 41.62], [-2.12, -8.01, 41.59], [0.71, -6.49, 41.61], [2.71, -7.16, 41.62], [-1.42, -5.95, 41.84], [0.15, -2.76, 41.82], [1.19, -10.35, 41.6], [1.84, -8.63, 40.49], [-3.15, -5.91, 40.32], [-2.84, -3.73, 40.28], [3.94, -9.51, 40.46], [-0.28, -8.13, 40.45], [1.36, -5.1, 40.28], [-0.68, -4.28, 40.3], [-0.57, -10.37, 40.36], [0.64, -6.75, 38.96], [-2.01, -7.98, 38.93], [-4.61, -3.53, 38.96], [-1.91, -2.26, 38.92], [0.24, -2.83, 38.95], [1.11, -10.26, 38.93], [2.76, -7.29, 38.94], [-1.45, -5.85, 38.95], [-0.72, -4.24, 37.59], [-0.57, -10.39, 37.59], [-0.32, -8.15, 37.55], [1.35, -5.13, 37.55], [-2.87, -3.72, 37.55], [-1.21, -0.72, 37.55], [1.83, -8.67, 37.51], [-3.13, -5.97, 37.5], [-1.93, -2.32, 36.15], [-4.64, -3.54, 36.16], [-2.03, -7.96, 36.15], [0.66, -6.72, 36.16], [2.82, -7.24, 36.15], [-1.4, -5.83, 36.15], [0.21, -2.84, 36.15], [1.09, -10.29, 36.15], [1.83, -8.66, 34.8], [-3.13, -5.97, 34.8], [-2.87, -3.73, 34.76], [-1.21, -0.71, 34.76], [-0.31, -8.14, 34.76], [1.34, -5.14, 34.76], [-0.72, -4.24, 34.82], [-0.6, -10.38, 34.67], [0.64, -6.75, 33.36], [-2.01, -7.98, 33.38], [-4.61, -3.54, 33.35], [-1.91, -2.28, 33.41], [0.23, -2.84, 33.38], [1.11, -10.26, 33.38], [2.76, -7.29, 33.36], [-1.45, -5.85, 33.38], [-0.68, -4.28, 32.04], [-0.58, -10.37, 31.95], [-0.29, -8.14, 31.85], [1.36, -5.1, 32.04], [-2.84, -3.73, 32.04], [3.94, -9.51, 31.85], [1.83, -8.64, 31.81], [-3.15, -5.91, 32.01], [-1.97, -2.33, 30.73], [-4.36, -3.56, 30.71], [-2.13, -8.0, 30.71], [0.7, -6.5, 30.71], [2.68, -7.18, 30.67], [-1.45, -5.98, 30.48], [0.15, -2.76, 30.51], [1.19, -10.35, 30.69], [-3.24, -5.95, 29.47], [-2.76, -3.84, 29.33], [1.3, -4.97, 29.33], [-0.77, -4.32, 29.52]], "relaxed_positions_A": [[-0.13, -5.97, 7.42], [-1.66, -6.85, 9.37], [-0.06, -3.96, 9.27], [1.71, -4.91, 10.38], [-1.71, -4.92, 10.53], [0.02, -5.88, 11.67], [1.66, -2.97, 11.62], [0.0, -3.93, 13.72], [-1.7, -6.88, 13.72], [-1.7, -4.91, 15.83], [1.7, -4.91, 15.83], [-3.4, -5.89, 16.95], [0.0, -5.89, 16.95], [0.0, -3.93, 18.08], [-1.7, -6.88, 18.08], [1.7, -4.91, 20.18], [-1.7, -4.91, 20.18], [-0.02, -5.91, 22.25], [-3.37, -5.88, 22.3], [-1.71, -6.89, 23.49], [0.01, -3.93, 23.36], [1.66, -4.94, 24.44], [-1.65, -4.88, 24.54], [0.11, -5.86, 26.45], [-1.83, -3.02, 7.42], [-3.36, -3.9, 9.37], [3.34, -9.86, 9.27], [0.0, -1.96, 10.38], [1.69, -10.81, 10.53], [-1.68, -2.93, 11.67], [5.07, -8.86, 11.62], [-1.7, -0.98, 13.72], [-3.4, -3.93, 13.72], [-3.4, -1.96, 15.83], [0.0, -1.96, 15.83], [-5.1, -2.95, 16.95], [-1.7, -2.95, 16.95], [-1.7, -0.98, 18.08], [-3.4, -3.93, 18.08], [0.0, -1.96, 20.18], [-3.4, -1.96, 20.18], [-1.72, -2.96, 22.25], [0.03, -11.77, 22.3], [-3.41, -3.94, 23.49], [3.41, -9.82, 23.37], [-0.04, -1.99, 24.44], [1.76, -10.77, 24.54], [-1.62, -2.88, 26.45], [1.58, -8.92, 7.42], [0.04, -9.8, 9.37], [1.64, -6.91, 9.27], [3.41, -7.85, 10.38], [-0.01, -7.86, 10.53], [1.72, -8.83, 11.67], [3.37, -5.91, 11.62], [1.7, -6.88, 13.72], [0.0, -9.82, 13.72], [0.0, -7.86, 15.83], [3.4, -7.86, 15.83], [-1.7, -8.84, 16.95], [1.7, -8.84, 16.95], [1.7, -6.88, 18.08], [0.0, -9.82, 18.08], [3.4, -7.86, 20.18], [0.0, -7.86, 20.18], [1.68, -8.86, 22.25], [-1.67, -8.83, 22.31], [-0.01, -9.83, 23.49], [1.71, -6.88, 23.37], [3.35, -7.89, 24.46], [0.06, -7.84, 24.54], [1.8, -8.8, 26.49], [-0.85, -4.3, 42.8], [1.3, -5.0, 42.92], [-2.78, -3.82, 42.91], [-3.25, -6.04, 42.8], [-1.99, -2.34, 41.52], [-4.37, -3.57, 41.56], [-2.13, -8.02, 41.53], [0.7, -6.51, 41.55], [2.7, -7.17, 41.56], [-1.43, -5.96, 41.78], [0.13, -2.77, 41.76], [1.17, -10.36, 41.54], [1.83, -8.65, 40.43], [-3.17, -5.92, 40.26], [-2.85, -3.75, 40.22], [3.93, -9.52, 40.4], [-0.29, -8.14, 40.39], [1.34, -5.11, 40.22], [-0.69, -4.29, 40.24], [-0.58, -10.38, 40.3], [0.63, -6.77, 38.9], [-2.03, -7.99, 38.87], [-4.62, -3.54, 38.89], [-1.92, -2.28, 38.86], [0.23, -2.84, 38.89], [1.1, -10.27, 38.86], [2.74, -7.3, 38.88], [-1.47, -5.86, 38.89], [-0.73, -4.26, 37.53], [-0.59, -10.4, 37.53], [-0.33, -8.16, 37.49], [1.33, -5.15, 37.49], [-2.88, -3.74, 37.48], [-1.22, -0.73, 37.49], [1.82, -8.68, 37.45], [-3.14, -5.98, 37.44], [-1.95, -2.34, 36.09], [-4.65, -3.55, 36.09], [-2.04, -7.97, 36.09], [0.65, -6.73, 36.1], [2.81, -7.25, 36.09], [-1.41, -5.84, 36.09], [0.2, -2.85, 36.09], [1.08, -10.3, 36.09], [1.82, -8.68, 34.74], [-3.14, -5.98, 34.74], [-2.88, -3.74, 34.7], [-1.22, -0.73, 34.7], [-0.33, -8.16, 34.69], [1.33, -5.15, 34.7], [-0.76, -4.24, 34.72], [-0.63, -10.38, 34.63], [0.67, -6.73, 33.27], [-1.96, -7.97, 33.29], [-4.58, -3.54, 33.27], [-1.89, -2.23, 33.3], [0.21, -2.81, 33.28], [1.1, -10.25, 33.3], [2.74, -7.32, 33.28], [-1.46, -5.88, 33.27], [-0.64, -4.38, 32.02], [-0.55, -10.37, 31.92], [-0.3, -8.14, 31.83], [1.38, -5.12, 31.97], [-2.85, -3.7, 31.98], [3.91, -9.51, 31.83], [1.83, -8.61, 31.78], [-3.21, -5.82, 31.98], [-1.96, -2.27, 30.63], [-4.44, -3.6, 30.6], [-2.07, -7.99, 30.6], [0.64, -6.55, 30.6], [2.64, -7.17, 30.58], [-1.11, -6.54, 29.53], [-0.23, -2.18, 29.55], [1.16, -10.39, 30.62], [-3.24, -5.86, 29.57], [-2.7, -3.88, 29.33], [1.26, -4.89, 29.33], [-0.7, -4.36, 29.64]], "largest_force_eV_per_A": 0.066}, "notes_on_the_results": {"warnings": ["Alone, the slab of RbTmO₂ has states deep in its gap, as a face that isn't fully reconstructed does. Its bare levels, the dipole and the work may therefore be far from a real surface's, and so may the line-up where the crystals hardly bond.", "The joined cell has rearranged, moving an atom of N in MoN by 1.2 Å, and another search could end elsewhere.", "Alone, the slab of MoN has rearranged, moving an atom of N by 1.2 Å, much as in the joined cell. Its bare levels are that slab's, and the work is measured against it."]}, "run_times": ["structure search with the learned potential PET-MAD and D3 (152 atoms): 366 s on 16 vCPUs (AMD EPYC).", "r²SCAN+rVV10 potentials and edges of a bulk crystal in our DFT code (4 atoms): 5 s on 16 vCPUs (AMD EPYC).", "HSE06 band edges of a bulk crystal in our DFT code (4 atoms): 40 s on 16 vCPUs (AMD EPYC).", "r²SCAN+rVV10 relaxation of a slab in our DFT code, 7 runs (72 to 152 atoms): 56 to 3,465 s each on 16 vCPUs (AMD EPYC, Intel Xeon).", "r²SCAN+rVV10 single point of a slab in our DFT code, 3 runs (152 atoms): 380 to 528 s each on 60 vCPUs (AMD EPYC, Intel Xeon).", "r²SCAN+rVV10 single point of a slab in our DFT code, 4 runs (72 to 80 atoms): 75 to 130 s each on 16 vCPUs (AMD EPYC, Intel Xeon)."]}